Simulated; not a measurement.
{"formula": "La3Ir4Sn4", "space_group": "I-43m", "property": "magnetic ground state among collinear orders", "method": {"name": "r²SCAN", "program": "dft", "known_error": "On metals with no moment on V to Ni or in an f shell in our tests, it told rightly whether a magnet has a net moment or is an antiferromagnet in 4 of 7, gave moments to 7 of 18 that have no magnetic order, and made weak magnets' moments several times too large. Its competing phases and elements may have used any of our builds. Put on one zero, their energies agreed within 0.13 meV per atom in nine of ten, but about one magnetic run in fifty ended in another state."}, "notes": ["The moments are spins alone, and a site's is that within a sphere whose radius is about 0.4 of its atom's shortest bond.", "The values with spin–orbit coupling rest on a further run, with no atom moved and the spins started along c. All the others leave it out.", "The polarisation is averaged over about 0.1 eV."], "caution": "Some of these results are doubtful; see the notes after them.", "values": {"magnetic_order": "ferromagnetic", "kind_of_order_is_decided_in_this_method": false, "net_moment_μB_per_formula_unit": 0.99, "magnetisation_T": 0.044, "site_moments_μB": {"La": 0.13, "Ir": 0.06}, "spin_polarisation_at_fermi_level_percent": 78, "whole_band_gap_of_the_insulating_spin_eV": 0.16, "with_spin_orbit": {"net_spin_moment_μB_per_formula_unit": 0.95}, "without_it_on_the_same_k_points": {"net_spin_moment_μB_per_formula_unit": 0.98}, "list_of_orders": [{"order": "parallel spins", "energy_meV_per_magnetic_atom": 0}, {"order": "no moments", "energy_meV_per_magnetic_atom": 23}]}, "structure": {"cell": {"a": 8.071}, "sites": [["La", "6b", 0, 0.5, 0.5], ["Ir", "8c", 0.1235, 0.1235, 0.1235], ["Sn", "8c", 0.305, 0.305, 0.305]], "relaxed_in": "r²SCAN", "starting_structure": "a guess, made by putting other elements into a structure that a learned potential had relaxed, and scaling its cell"}, "ground_state": {"method": "r²SCAN", "program": "dft", "energy_above_hull_meV_per_atom": 137}, "notes_on_the_results": {"notes": ["A rougher run with slight opposed spins ended close enough in energy to parallel spins that those may not be the lowest, so the kind of order isn't decided.", "By their coarse meshes of k-points, the list's energies can be several meV off.", "DFT often gives a metal weak moments that the real one lacks, so this one's may not be real.", "This is the lowest state found from five collinear starts. The list's distances and energies, per La, are from rougher runs with fewer k-points, on the structure relaxed from parallel spins. With the full k-points, and relaxed only where that promised a gain, the best other state lies 22 meV per La higher. One rougher run, whose opposed spins are slight within the atomic spheres, ended 10.3 meV per La above parallel spins, and isn't counted among the other states. So parallel spins may lead by less or not at all.", "It is a half-metal, with its gap in the minority spin. The polarisation's average reaches an edge of that gap, so the polarisation isn't a half-metal's 100% in the other spin, and the crystal may only be near one.", "Spin–orbit coupling takes the ground state's density of states at the Fermi level from 0.16 to 0.22 per eV per atom."]}}